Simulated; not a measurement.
{"series": "Selective deposition: Ru(tmm)(CO)₃ [tricarbonyl(trimethylenemethane)ruthenium] on a layer of each inhibitor on dried amorphous SiO₂, with strained, exposed Si and 1.4 free OH per nm²", "what_changes": "the inhibitor", "about": "These values are gathered from the members' own records, and the series may have further members that aren't given here. A pair of members is compared in the methods that have both. The methods disagree on it if two put it in opposite orders, each by more than any stated margin, and it's otherwise too close to tell if one is within that margin. Signs are counted likewise. A percentage is null where the mean size is within the margin. Agreement between methods doesn't show that they're right.", "quantities": [{"quantity": "the whole precursor's adsorption energy on the full layer, in eV", "methods_and_checks": ["Plane-wave PAW DFT on slabs in the DFT code. Learned potentials proposed the structures, r²SCAN+rVV10 converged them, and any other method is a single point on those. Energies have no zero-point terms. Each member has the fastest of its searched reactions, by transition-state theory at 250 °C and 10 Pa, so the sort can change along the series. A product can fall back until its by-product leaves, or until a further step uses it up, which is assumed to take a second. An H atom that splits off an arriving molecule on a metal is assumed not to return. The layer is one packing in a small periodic cell, on an ideal slab, and a missing molecule repeats in every cell. A real layer has a range of gaps, and boundaries and dirt, and can spread aside to make room. A co-reactant can also change it, as by hydrolysing a silane's remaining ligands. So these numbers don't say whether a real film grows. No barrier in a layer has been checked against a measurement. Forty cases on layers were searched again, from another seed and with twice the effort. In r²SCAN+rVV10, 76 bound states moved by 0.06 eV on average (5% of the binding), and three were lower by 0.2 to 0.9 eV. 126 reactions' tops moved by 0.15 eV (13% of their mean distance from the gas's level): 12 were lower by 0.2 to 1.3 eV, and 14 higher by 0.2 to 1.0. So the fastest rate at 250 °C moved over a hundredfold on 17 of 75 faces. Both searches share their potentials and their rules for sites, and can miss the same path. These are calculated steps on ideal slabs, and no forecast of whether or where a film grows, even where the methods agree. A rule that we built on such steps called 22 of 50 published cases of selective deposition rightly (44%), where always saying “no selectivity” gets 25."], "members": [{"member": "SiMe₃(NMe₂) [(dimethylamino)trimethylsilane]", "r²SCAN+rVV10": -0.75, "rev-vdW-DF2": -0.59, "optB88-vdW": -0.94, "HSE06-D3(BJ)": -0.78, "ωB97M-V": -0.8}, {"member": "aniline", "r²SCAN+rVV10": -0.67, "rev-vdW-DF2": -0.61, "optB88-vdW": -0.86, "HSE06-D3(BJ)": -0.74, "ωB97M-V": -0.71}]}, {"quantity": "the energy of the fastest reaction's top on the full layer, from the reactants, in eV", "methods_and_checks": ["Plane-wave PAW DFT on slabs in the DFT code. Learned potentials proposed the structures, r²SCAN+rVV10 converged them, and any other method is a single point on those. Energies have no zero-point terms. Each member has the fastest of its searched reactions, by transition-state theory at 250 °C and 10 Pa, so the sort can change along the series. A product can fall back until its by-product leaves, or until a further step uses it up, which is assumed to take a second. An H atom that splits off an arriving molecule on a metal is assumed not to return. The layer is one packing in a small periodic cell, on an ideal slab, and a missing molecule repeats in every cell. A real layer has a range of gaps, and boundaries and dirt, and can spread aside to make room. A co-reactant can also change it, as by hydrolysing a silane's remaining ligands. So these numbers don't say whether a real film grows. No barrier in a layer has been checked against a measurement. Forty cases on layers were searched again, from another seed and with twice the effort. In r²SCAN+rVV10, 76 bound states moved by 0.06 eV on average (5% of the binding), and three were lower by 0.2 to 0.9 eV. 126 reactions' tops moved by 0.15 eV (13% of their mean distance from the gas's level): 12 were lower by 0.2 to 1.3 eV, and 14 higher by 0.2 to 1.0. So the fastest rate at 250 °C moved over a hundredfold on 17 of 75 faces. Both searches share their potentials and their rules for sites, and can miss the same path. These are calculated steps on ideal slabs, and no forecast of whether or where a film grows, even where the methods agree. A rule that we built on such steps called 22 of 50 published cases of selective deposition rightly (44%), where always saying “no selectivity” gets 25."], "members": [{"member": "SiMe₃(NMe₂) [(dimethylamino)trimethylsilane]", "note": "O–H* + Ru(tmm)(CO)₃ → O–Ru(CO)₃(tmm·H)*.", "r²SCAN+rVV10": 0.45, "rev-vdW-DF2": 0.5, "optB88-vdW": 0.2, "HSE06-D3(BJ)": 0.47, "ωB97M-V": 0.6}, {"member": "aniline", "note": "O–H* + Ru(tmm)(CO)₃ → O–Ru(CO)₃(tmm·H)*.", "r²SCAN+rVV10": 0.5, "rev-vdW-DF2": 0.54, "optB88-vdW": 0.31, "HSE06-D3(BJ)": 0.55, "ωB97M-V": 0.68}]}]}